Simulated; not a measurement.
{"material": "amorphous Si₉₅Sr₅ oxide", "family": "silicate, aluminate and oxynitride glasses", "design": {"Al": 0, "Mg": 0, "Sr": 5, "La": 0, "Y": 0, "Sc": 0, "Ta": 0, "Ti": 0, "nitrogen": 0}, "nominal_atomic_percent": {"Si": 32.2, "Sr": 1.7, "O": 66.1}, "method": "One small cell of this glass, which a learned potential quenched from the melt. r²SCAN in the DFT code relaxed the atoms without spin, in a cell whose volume the potential had set, and HSE06 was run on the result. A gap lies between a cell's highest filled and lowest empty levels at Γ, so tail and defect states count. The formation energy is from the elements' crystals and O₂ and N₂ molecules, with no correction. The quench is many orders of magnitude faster than any real melt's, and the glass has no hydrogen or pores, so a deposited film may be denser or lighter. This composition may crystallise or unmix when it is really melted.", "check_against_measurements": "None of these values has been checked against measurements.", "atoms_in_the_cell": {"O": 53, "Si": 26, "Sr": 1}, "shows_crystalline_order": false, "formation_energy_ev_per_atom": -2.933, "r2scan_gap_ev": 5.131, "hse06_gap_ev": 6.176, "relaxation": {"converged": true, "steps": 11, "energy_change_ev": -0.137, "largest_force_left_ev_per_angstrom": 0.023}, "structure_from_the_learned_potential": {"cubic_cell_side_angstrom": 10.664, "positions_angstrom": {"O": [[9.145, 0.178, 3.183], [5.361, 1.008, 6.96], [1.901, 0.598, 10.57], [3.393, 9.982, 1.531], [9.042, 0.802, 5.631], [5.516, 9.629, 5.207], [3.319, 7.392, 1.62], [3.465, 8.239, 4.43], [2.931, 9.2, 9.202], [2.309, 3.465, 9.657], [4.363, 6.938, 9.036], [5.285, 8.454, 0.232], [9.99, 1.5, 1.188], [8.912, 0.639, 8.337], [2.716, 2.801, 7.031], [8.926, 2.806, 9.914], [4.672, 3.381, 8.391], [7.355, 5.267, 5.731], [9.293, 7.068, 5.654], [5.355, 8.762, 2.759], [4.015, 5.346, 3.118], [8.901, 9.76, 0.717], [4.136, 0.937, 9.265], [2.467, 3.441, 4.189], [6.503, 4.573, 3.386], [5.137, 9.146, 7.817], [1.971, 1.085, 5.261], [5.796, 6.979, 4.66], [5.051, 5.764, 0.641], [7.0, 6.91, 9.717], [0.393, 7.04, 7.662], [9.892, 9.282, 6.98], [0.669, 10.051, 1.878], [1.16, 5.881, 9.942], [2.376, 5.923, 5.093], [9.93, 4.491, 5.79], [7.384, 9.882, 6.981], [8.946, 5.267, 3.619], [0.207, 2.248, 6.909], [8.409, 3.672, 1.587], [2.211, 1.395, 2.551], [1.894, 0.469, 7.877], [8.208, 2.631, 3.96], [8.459, 3.058, 7.441], [3.07, 7.775, 6.935], [0.227, 3.845, 0.687], [10.582, 4.506, 8.231], [6.658, 1.784, 9.057], [2.468, 5.234, 7.792], [1.012, 8.146, 5.379], [4.707, 4.627, 5.372], [0.078, 2.18, 3.951], [2.57, 4.844, 1.187]], "Si": [[5.072, 8.373, 4.287], [3.086, 3.787, 8.251], [8.881, 10.518, 6.896], [1.537, 4.48, 0.035], [5.515, 6.908, 10.214], [8.877, 5.572, 5.218], [8.209, 2.08, 8.704], [5.803, 10.118, 6.698], [10.466, 7.885, 6.412], [9.966, 3.565, 7.09], [5.176, 1.821, 8.391], [3.751, 5.823, 1.617], [9.304, 1.447, 4.164], [0.989, 5.722, 8.341], [9.563, 2.951, 0.699], [9.79, 10.618, 1.683], [3.331, 4.766, 4.475], [6.044, 5.359, 4.761], [2.489, 7.501, 5.46], [4.31, 8.679, 1.524], [1.696, 2.031, 3.945], [8.012, 4.014, 3.104], [1.679, 1.616, 6.77], [2.022, 0.179, 1.48], [2.703, 0.152, 9.249], [3.836, 8.242, 8.251]], "Sr": [[7.564, 9.184, 9.662]]}}, "structure_relaxed_by_dft": {"cubic_cell_side_angstrom": 10.664, "positions_angstrom": {"O": [[9.18, 0.135, 3.223], [5.346, 1.01, 6.904], [1.922, 0.63, 10.58], [3.411, 10.02, 1.538], [9.066, 0.816, 5.644], [5.5, 9.6, 5.192], [3.261, 7.426, 1.623], [3.455, 8.227, 4.389], [2.945, 9.218, 9.209], [2.39, 3.538, 9.7], [4.338, 6.947, 9.01], [5.242, 8.438, 0.22], [10.021, 1.532, 1.303], [8.925, 0.608, 8.324], [2.74, 2.751, 7.106], [8.893, 2.678, 9.965], [4.719, 3.403, 8.369], [7.353, 5.264, 5.72], [9.288, 7.067, 5.624], [5.353, 8.733, 2.734], [4.008, 5.397, 3.12], [8.913, 9.797, 0.739], [4.11, 0.965, 9.198], [2.463, 3.461, 4.207], [6.52, 4.556, 3.378], [5.14, 9.179, 7.815], [1.996, 1.094, 5.274], [5.796, 6.964, 4.633], [4.951, 5.766, 0.612], [6.955, 6.867, 9.719], [0.402, 7.001, 7.613], [9.882, 9.26, 6.96], [0.692, 10.068, 1.882], [1.211, 5.921, 9.925], [2.386, 5.932, 5.117], [9.918, 4.515, 5.857], [7.373, 9.881, 6.943], [8.965, 5.237, 3.638], [0.22, 2.262, 6.903], [8.416, 3.703, 1.58], [2.231, 1.425, 2.558], [1.832, 0.445, 7.894], [8.228, 2.612, 3.935], [8.471, 3.059, 7.492], [3.071, 7.831, 6.918], [0.204, 3.85, 0.599], [10.63, 4.471, 8.288], [6.645, 1.725, 9.009], [2.482, 5.212, 7.771], [1.009, 8.158, 5.354], [4.713, 4.621, 5.347], [0.094, 2.18, 3.973], [2.467, 4.884, 1.273]], "Si": [[5.063, 8.352, 4.261], [3.126, 3.797, 8.267], [8.866, 10.506, 6.881], [1.534, 4.518, 0.038], [5.477, 6.892, 10.2], [8.875, 5.561, 5.221], [8.204, 2.031, 8.71], [5.794, 10.121, 6.671], [10.466, 7.869, 6.378], [9.969, 3.564, 7.136], [5.171, 1.827, 8.331], [3.684, 5.861, 1.619], [9.321, 1.433, 4.161], [1.017, 5.709, 8.337], [9.558, 2.938, 0.725], [9.807, 10.619, 1.713], [3.336, 4.789, 4.464], [6.05, 5.35, 4.739], [2.488, 7.516, 5.448], [4.284, 8.683, 1.515], [1.709, 2.039, 3.959], [8.028, 4.006, 3.103], [1.682, 1.599, 6.782], [2.034, 0.201, 1.491], [2.695, 0.159, 9.244], [3.85, 8.27, 8.246]], "Sr": [[7.578, 9.115, 9.732]]}}, "run_times": ["a learned potential's quench at 7 K/ps in LAMMPS, 4 melts to a run, 4 runs (399 to 401 atoms): 4,181 to 5,667 s each on 4 vCPUs (AMD EPYC).", "a learned potential's quench of 6 small cells in LAMMPS (80 atoms): 213 s on 4 vCPUs (AMD EPYC).", "r²SCAN relaxation, 6 runs (79 to 80 atoms): 33 to 73 s each on 16 vCPUs (AMD EPYC, Intel Xeon).", "r²SCAN single point, 6 runs (79 to 80 atoms): 5 to 14 s each on 16 vCPUs (AMD EPYC, Intel Xeon).", "HSE06 single point, 6 runs (79 to 80 atoms): 13 to 32 s each on 16 vCPUs (AMD EPYC, Intel Xeon)."]}